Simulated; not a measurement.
{"material": "Pm-3m ThRh₃(100) on Pnma MgB₄(101)", "family": "metals on semiconductors and insulators", "design": {"substrate": "MgB4", "film": "ThRh3", "fit": 1}, "method": "One abrupt interface between two stoichiometric slabs in vacuum, at 0 K, with the film strained to the substrate. Indices are on the axes of each space group's standard setting. Each crystal was relaxed beforehand in r²SCAN+rVV10 in VASP. The learned potential PET-MAD ranked its faces and endings, and with D3 chose the arrangement, and but for magnetic metals and some other magnets set the film's thinning and inner displacements and each slab's far face, which DFT holds as they are. r²SCAN+rVV10 in our DFT code (PAW, 480 eV, dipole correction) relaxed up to 6 Å on each side of the interface, and the same atoms of each slab alone, for up to three pairs of endings. The values are those of the pair with the highest work of separation less the cost of its two cuts, which is the potential's less what the bare slabs gain in DFT. Band edges are those of the unstrained bulk crystals in HSE06, plus any spin–orbit shift from r²SCAN in VASP, lined up by the atoms' potentials in each slab's middle, and followed to the interface along any field there.", "check_against_measurements": {"summary": "The barriers were compared with published measurements on 249 pairs, whatever face was measured and with a pair's two barriers related by its measured gap, and were 0.45 eV off for electrons and 0.53 for holes (root mean square), with the largest misses on wide gaps. Their differences between two substrates under one metal beat predicting none, though for electrons only narrowly without the gaps of over 5 eV, but those between two metals on one substrate didn't: they were 0.44 eV off against 0.38, though 70% of those measured at 0.2 eV or more had the right sign. The works were compared with those of 62 pairs, mostly from liquid drops on ceramics or glass and then raised by 28% (the median by which the solid metals' calculated surface energies exceed their liquids' measured surface tensions), and were 0.76 J/m² too high on average, most of all on nitrides, SiC and diamond, and their differences were worse than predicting none (1.04 against 0.54 J/m²). The dipole is unchecked. Where two metals' barriers were calculated to differ by 0.65 eV or more, the measured difference was typically a third of that, so a ranking of metals is the calculation's, and may not hold in real contacts. The 25 electron barriers that were calculated at 0.6 eV or less, with 1.5 eV or more for holes, were 0.5 eV too low on average. About a fifth of the library was added after this comparison: most of its magnets, ordered alloys and semimetals, every crystal of over 24 atoms, and those with Pr, Nd or a noble gas. Eleven electron barriers with those metals, seven of them Cr's, were then 0.77 eV off, or 0.43 without Cr on BN, which was 2.2 eV too low. Three more were stopped unfinished.", "properties": {"electron barrier": {"bar": "missed, with an error in a change of substrate of 0.63 eV, against a bar of 0.40 and 1.31 for predicting no change", "least_change_taken_as_resolved": "0.65 eV"}, "hole barrier": {"bar": "missed, with an error in a change of substrate of 0.80 eV, against a bar of 0.40 and 1.71 for predicting no change", "least_change_taken_as_resolved": "0.8 eV"}}, "failed": {"a barrier's change between two metals on one substrate": "an error of 0.44 eV, against a bar of 0.40 and 0.38 for predicting no change", "work of separation": "an error in a change of 1.04 J/m², against a bar of 0.45 and 0.54 for predicting no change"}}, "known_limit": "Against measurements of liquid metals on crystals with a gap, this method's works of separation did worse than predicting no change. They are those of ideal, clean faces, and can be many times the measured ones, above all on diamond, SiC and nitrides.", "warnings": ["Nothing tests how far the two crystals would react in time, or whether this interface could be grown. Other faces, endings or oxygen contents can give very different values."], "caution": "Some of these results are doubtful; see the notes after them.", "substrate": {"formula": "MgB4", "space_group": "Pnma", "lattice_lengths_A": [5.467, 4.377, 7.393], "face": "(101)", "cells_in_the_ending": 1, "outer_planes_before_relaxing": "MgB, Mg at 0.5 Å, B₃ at 1.0 Å, B₄ at 1.5 Å", "on_the_relaxed_bare_face": "each element's outermost atom lies at a depth of 0.0 Å for Mg and 0.2 Å for B", "hse06_gap_eV": 0.67, "r2scan_rvv10_gap_without_spin_orbit_coupling_eV": 0.44, "spin_orbit_coupling_included": false, "bare_ionisation_energy_eV": 2.85, "bare_electron_affinity_eV": 2.18}, "film": {"formula": "ThRh3", "space_group": "Pm-3m", "lattice_lengths_A": [4.095, 4.095, 4.095], "face": "(100)", "cells_in_the_ending": 1, "outer_planes_before_relaxing": "Rh₂, ThRh at 2.0 Å", "on_the_relaxed_bare_face": "each element's outermost atom lies at a depth of 0.0 Å for Rh and 1.9 Å for Th", "note": "The lattice lengths are the unstrained crystal's, and the bare levels the strained film's.", "bare_work_function_eV": 4.87}, "fit": "5 cells of ThRh₃(100) on 2 of MgB₄(101), with [02-1] along [010], in 80.5 Å² and 260 atoms; the film is strained by +0.4% and −4.4% in the plane and +2.1% along its normal", "values": {"electron_barrier_eV": 0.82, "hole_barrier_eV": -0.14, "work_of_separation_J_per_m2": 4.03, "shortest_distance_across_A": 2.04, "interface_dipole_eV": 1.87}, "standard_errors": {"electron_barrier_eV": 0.2, "hole_barrier_eV": 0.2, "interface_dipole_eV": 0.2}, "definitions": {"electron_barrier_eV": "The substrate's conduction edge less the Fermi level.", "hole_barrier_eV": "The Fermi level less the substrate's valence edge.", "work_of_separation_J_per_m2": "The energy to part the interface into two relaxed slabs, with the film still strained.", "shortest_distance_across_A": "The shortest distance between an atom of the substrate and one of the film.", "interface_dipole_eV": "How far joining raises the film's levels against the substrate's, from where a common vacuum level puts them.", "standard_errors": "Rough allowances for tied endings, a field in a slab, charge in r²SCAN's bands or a semimetal's gap on the k-mesh. They aren't statistical, and leave out the method's own error."}, "search": ["the learned potential PET-MAD, with D3's dispersion, relaxed 32 placings of 2 pairs of endings, and has a work of separation of 4.58 J/m² for this one", "MgB₄ ends, before relaxing and in one cell of its face, in MgB, Mg at 0.5 Å, B₃ at 1.0 Å, B₄ at 1.5 Å", "ThRh₃ ends, before relaxing and in one cell of its face, in Rh₂, ThRh at 2.0 Å"], "other_endings": [], "bonding": "shortest distance across 2.04 Å (Rh–B, the film's atom first); contacts within 1.17 times their covalent radii and 0.7 Å of both atoms' shortest: Rh–B 24.8 per nm² at 2.04–2.47 Å, Rh–Mg 14.9 per nm² at 2.39–2.86 Å", "structure": {"cell_A": [[8.754, 0.0, 0.0], [0.0, 9.195, 0.0], [0.0, 0.0, 46.08]], "symbols": "B Mg Mg B B B B B B B B B B B B B B Mg Mg B B Mg Mg B B B B B B B B B B B B B B Mg Mg B B Mg Mg B B B B B B B B B B B B B B Mg Mg B B Mg Mg B B B B B B B B B B B B B B Mg Mg B B Mg Mg B B B B B B B B B B B B B B Mg Mg B B Mg Mg B B B B B B B B B B B B B B Mg Mg B B Mg Mg B B B B B B B B B B B B B B Mg Mg B B Mg Mg B B B B B B B B B B B B B B Mg Mg B B Mg Mg B B B B B B B B B B B B B B Mg Mg B B Mg Mg B B B B B B B B B B B B B B Mg Mg B Th Rh Rh Rh Th Rh Rh Rh Th Rh Rh Rh Th Rh Rh Rh Th Rh Rh Rh Th Rh Rh Rh Th Rh Rh Rh Th Rh Rh Rh Th Rh Rh Rh Th Rh Rh Rh Th Rh Rh Rh Th Rh Rh Rh Th Rh Rh Rh Th Rh Rh Rh Th Rh Rh Rh", "substrate_atoms": 200, "positions_from_the_learned_potential_A": [[1.1, 1.34, 6.63], [3.28, 8.07, 6.66], [1.05, 3.66, 6.55], [3.28, 4.79, 7.32], [4.1, 0.98, 7.37], [2.47, 0.98, 7.37], [1.09, 7.32, 7.57], [1.09, 9.06, 7.8], [4.12, 6.3, 7.86], [2.43, 6.3, 7.86], [0.25, 4.69, 8.53], [1.93, 4.69, 8.52], [3.28, 1.93, 8.7], [3.28, 3.66, 8.75], [0.26, 0.79, 9.12], [1.94, 0.79, 9.12], [1.09, 6.2, 9.08], [3.28, 7.73, 9.69], [1.1, 2.89, 9.96], [3.28, 0.85, 10.14], [1.09, 6.79, 10.73], [3.29, 4.77, 10.84], [1.09, 9.09, 11.25], [3.28, 1.47, 11.76], [4.12, 6.84, 11.78], [2.44, 6.84, 11.78], [1.09, 4.0, 12.08], [1.09, 5.73, 12.22], [4.12, 2.99, 12.33], [2.44, 2.99, 12.33], [0.25, 1.38, 12.95], [1.93, 1.38, 12.95], [3.28, 7.83, 13.06], [3.28, 0.37, 13.2], [0.25, 6.72, 13.5], [1.93, 6.72, 13.5], [1.09, 2.89, 13.52], [3.28, 4.47, 14.03], [1.09, 8.78, 14.42], [3.28, 6.78, 14.54], [1.09, 3.53, 15.14], [3.28, 1.53, 15.25], [1.09, 5.84, 15.64], [3.28, 7.42, 16.16], [4.12, 3.59, 16.17], [2.44, 3.59, 16.17], [1.09, 0.75, 16.48], [1.09, 2.48, 16.62], [4.12, 8.93, 16.72], [2.44, 8.93, 16.72], [0.25, 7.32, 17.35], [1.93, 7.32, 17.35], [3.28, 4.58, 17.45], [3.28, 6.31, 17.59], [0.25, 3.47, 17.9], [1.93, 3.47, 17.9], [1.09, 8.84, 17.91], [3.28, 1.22, 18.43], [1.09, 5.53, 18.82], [3.28, 3.53, 18.93], [1.09, 0.28, 19.53], [3.28, 7.47, 19.65], [1.09, 2.58, 20.04], [3.28, 4.17, 20.55], [4.12, 0.34, 20.57], [2.44, 0.34, 20.57], [1.09, 6.69, 20.87], [1.09, 8.43, 21.01], [4.12, 5.68, 21.12], [2.44, 5.68, 21.12], [0.25, 4.07, 21.74], [1.93, 4.07, 21.74], [3.28, 1.33, 21.85], [3.28, 3.06, 21.99], [0.25, 0.22, 22.29], [1.93, 0.22, 22.29], [1.09, 5.58, 22.31], [3.28, 7.18, 22.84], [1.1, 2.3, 23.23], [3.29, 0.3, 23.33], [1.1, 6.22, 23.93], [3.31, 4.24, 24.0], [1.09, 8.49, 24.5], [3.28, 0.98, 24.93], [4.12, 6.26, 24.99], [2.45, 6.27, 24.99], [1.07, 3.46, 25.31], [1.09, 5.19, 25.44], [4.1, 2.49, 25.58], [2.41, 2.45, 25.47], [0.21, 0.84, 26.18], [1.93, 0.85, 26.15], [3.31, 7.3, 26.22], [3.29, 9.0, 26.31], [0.26, 6.26, 26.67], [1.89, 6.32, 26.73], [1.04, 2.32, 26.71], [2.78, 4.11, 27.02], [1.22, 8.35, 27.81], [3.46, 8.49, 29.1], [5.47, 1.34, 6.63], [7.66, 8.07, 6.66], [5.43, 3.66, 6.55], [7.66, 4.79, 7.32], [8.48, 0.98, 7.37], [6.85, 0.98, 7.37], [5.47, 7.32, 7.57], [5.47, 9.06, 7.8], [8.5, 6.3, 7.86], [6.81, 6.3, 7.86], [4.62, 4.69, 8.53], [6.31, 4.69, 8.52], [7.66, 1.93, 8.7], [7.66, 3.66, 8.75], [4.63, 0.79, 9.12], [6.31, 0.79, 9.12], [5.47, 6.2, 9.08], [7.66, 7.73, 9.69], [5.47, 2.89, 9.96], [7.66, 0.85, 10.14], [5.47, 6.79, 10.73], [7.66, 4.77, 10.84], [5.47, 9.09, 11.25], [7.66, 1.47, 11.76], [8.5, 6.84, 11.78], [6.82, 6.84, 11.78], [5.47, 4.0, 12.08], [5.47, 5.73, 12.22], [8.5, 2.99, 12.33], [6.82, 2.99, 12.33], [4.63, 1.38, 12.95], [6.31, 1.38, 12.95], [7.66, 7.83, 13.06], [7.66, 0.37, 13.2], [4.63, 6.72, 13.5], [6.31, 6.72, 13.5], [5.47, 2.89, 13.52], [7.66, 4.47, 14.03], [5.47, 8.78, 14.42], [7.66, 6.78, 14.54], [5.47, 3.53, 15.14], [7.66, 1.53, 15.25], [5.47, 5.84, 15.64], [7.66, 7.42, 16.16], [8.5, 3.59, 16.17], [6.82, 3.59, 16.17], [5.47, 0.75, 16.48], [5.47, 2.48, 16.62], [8.5, 8.93, 16.72], [6.82, 8.93, 16.72], [4.63, 7.32, 17.35], [6.31, 7.32, 17.35], [7.66, 4.58, 17.45], [7.66, 6.31, 17.59], [4.63, 3.47, 17.9], [6.31, 3.47, 17.9], [5.47, 8.84, 17.91], [7.66, 1.22, 18.43], [5.47, 5.53, 18.82], [7.66, 3.53, 18.93], [5.47, 0.28, 19.53], [7.66, 7.47, 19.65], [5.47, 2.58, 20.04], [7.66, 4.17, 20.55], [8.5, 0.34, 20.57], [6.82, 0.34, 20.57], [5.47, 6.69, 20.87], [5.47, 8.43, 21.01], [8.5, 5.68, 21.12], [6.82, 5.68, 21.12], [4.63, 4.07, 21.74], [6.31, 4.07, 21.74], [7.66, 1.33, 21.85], [7.66, 3.06, 21.99], [4.63, 0.22, 22.29], [6.31, 0.22, 22.29], [5.47, 5.58, 22.31], [7.67, 7.18, 22.82], [5.47, 2.29, 23.24], [7.66, 0.28, 23.33], [5.46, 6.21, 23.93], [7.66, 4.22, 24.04], [5.47, 8.52, 24.43], [7.65, 0.94, 24.94], [8.49, 6.28, 24.96], [6.82, 6.25, 24.95], [5.46, 3.46, 25.32], [5.46, 5.15, 25.39], [8.47, 2.44, 25.47], [6.8, 2.45, 25.49], [4.6, 0.88, 26.19], [6.32, 0.86, 26.19], [7.62, 7.24, 26.21], [7.63, 8.97, 26.41], [4.65, 6.08, 26.73], [6.32, 6.08, 26.64], [5.5, 2.35, 26.75], [7.75, 3.77, 27.39], [5.48, 8.11, 27.4], [7.64, 6.19, 27.79], [7.86, 3.62, 39.53], [6.98, 0.86, 39.32], [8.73, 1.78, 37.41], [6.11, 2.7, 37.42], [7.86, 3.62, 35.32], [6.98, 0.86, 35.31], [8.72, 1.78, 33.23], [6.17, 2.72, 33.23], [7.88, 3.65, 30.82], [7.1, 0.94, 31.2], [7.7, 1.02, 28.2], [5.72, 2.73, 28.81], [0.86, 9.14, 39.53], [8.73, 6.37, 39.32], [1.72, 7.3, 37.41], [7.86, 8.22, 37.42], [0.86, 9.14, 35.32], [8.73, 6.38, 35.31], [1.71, 7.3, 33.21], [7.88, 8.26, 33.22], [0.85, 0.04, 30.97], [8.73, 6.37, 31.25], [0.63, 5.49, 28.71], [7.71, 7.76, 29.14], [4.36, 1.78, 39.53], [3.48, 8.21, 39.32], [5.23, 9.14, 37.41], [2.6, 0.86, 37.42], [4.36, 1.78, 35.32], [3.48, 8.22, 35.31], [5.23, 9.15, 33.22], [2.56, 0.81, 33.23], [4.3, 1.81, 31.3], [3.4, 8.2, 31.16], [5.36, 0.16, 29.41], [3.18, 1.06, 28.09], [6.11, 7.3, 39.53], [5.23, 4.54, 39.32], [6.98, 5.46, 37.41], [4.36, 6.38, 37.42], [6.11, 7.3, 35.32], [5.23, 4.54, 35.31], [6.99, 5.45, 33.24], [4.35, 6.37, 33.25], [6.04, 7.19, 31.2], [5.3, 4.48, 31.24], [5.89, 5.38, 28.67], [3.34, 6.5, 28.34], [2.61, 5.46, 39.53], [1.73, 2.7, 39.32], [3.48, 3.62, 37.41], [0.85, 4.54, 37.42], [2.61, 5.46, 35.32], [1.73, 2.7, 35.31], [3.5, 3.63, 33.29], [0.81, 4.52, 33.26], [2.55, 5.48, 31.23], [1.68, 2.72, 31.38], [3.41, 3.79, 29.37], [1.08, 2.63, 28.77]], "relaxed_positions_A": [[1.1, 1.34, 6.63], [3.28, 8.07, 6.66], [1.05, 3.66, 6.55], [3.28, 4.79, 7.32], [4.1, 0.98, 7.37], [2.47, 0.98, 7.37], [1.09, 7.32, 7.57], [1.09, 9.06, 7.8], [4.12, 6.3, 7.86], [2.43, 6.3, 7.86], [0.25, 4.69, 8.53], [1.93, 4.69, 8.52], [3.28, 1.93, 8.7], [3.28, 3.66, 8.75], [0.26, 0.79, 9.12], [1.94, 0.79, 9.12], [1.09, 6.2, 9.08], [3.28, 7.73, 9.69], [1.1, 2.89, 9.96], [3.28, 0.85, 10.14], [1.09, 6.79, 10.73], [3.29, 4.77, 10.84], [1.09, 9.09, 11.25], [3.28, 1.47, 11.76], [4.12, 6.84, 11.78], [2.44, 6.84, 11.78], [1.09, 4.0, 12.08], [1.09, 5.73, 12.22], [4.12, 2.99, 12.33], [2.44, 2.99, 12.33], [0.25, 1.38, 12.95], [1.93, 1.38, 12.95], [3.28, 7.83, 13.06], [3.28, 0.37, 13.2], [0.25, 6.72, 13.5], [1.93, 6.72, 13.5], [1.09, 2.89, 13.52], [3.28, 4.47, 14.03], [1.09, 8.78, 14.42], [3.28, 6.78, 14.54], [1.09, 3.53, 15.14], [3.28, 1.53, 15.25], [1.09, 5.84, 15.64], [3.28, 7.42, 16.16], [4.12, 3.59, 16.17], [2.44, 3.59, 16.17], [1.09, 0.75, 16.48], [1.09, 2.48, 16.62], [4.12, 8.93, 16.72], [2.44, 8.93, 16.72], [0.25, 7.32, 17.35], [1.93, 7.32, 17.35], [3.28, 4.58, 17.45], [3.28, 6.31, 17.59], [0.25, 3.47, 17.9], [1.93, 3.47, 17.9], [1.09, 8.84, 17.91], [3.28, 1.22, 18.43], [1.09, 5.53, 18.82], [3.28, 3.53, 18.93], [1.09, 0.28, 19.53], [3.28, 7.47, 19.65], [1.09, 2.58, 20.04], [3.28, 4.17, 20.55], [4.12, 0.34, 20.57], [2.44, 0.34, 20.57], [1.09, 6.69, 20.87], [1.09, 8.43, 21.01], [4.12, 5.68, 21.12], [2.44, 5.68, 21.12], [0.25, 4.07, 21.74], [1.93, 4.07, 21.74], [3.28, 1.33, 21.85], [3.28, 3.06, 21.99], [0.25, 0.22, 22.29], [1.93, 0.22, 22.29], [1.09, 5.58, 22.31], [3.27, 7.17, 22.83], [1.1, 2.28, 23.22], [3.29, 0.29, 23.33], [1.11, 6.21, 23.92], [3.33, 4.22, 24.03], [1.07, 8.47, 24.54], [3.28, 0.97, 24.93], [4.14, 6.27, 24.96], [2.46, 6.27, 24.96], [1.08, 3.45, 25.3], [1.11, 5.2, 25.42], [4.1, 2.49, 25.55], [2.42, 2.44, 25.48], [0.21, 0.83, 26.16], [1.92, 0.84, 26.13], [3.33, 7.29, 26.18], [3.29, 8.99, 26.3], [0.3, 6.28, 26.67], [1.92, 6.37, 26.67], [1.06, 2.29, 26.73], [2.74, 4.1, 27.07], [1.18, 8.29, 27.84], [3.45, 8.45, 29.06], [5.47, 1.34, 6.63], [7.66, 8.07, 6.66], [5.43, 3.66, 6.55], [7.66, 4.79, 7.32], [8.48, 0.98, 7.37], [6.85, 0.98, 7.37], [5.47, 7.32, 7.57], [5.47, 9.06, 7.8], [8.5, 6.3, 7.86], [6.81, 6.3, 7.86], [4.62, 4.69, 8.53], [6.31, 4.69, 8.52], [7.66, 1.93, 8.7], [7.66, 3.66, 8.75], [4.63, 0.79, 9.12], [6.31, 0.79, 9.12], [5.47, 6.2, 9.08], [7.66, 7.73, 9.69], [5.47, 2.89, 9.96], [7.66, 0.85, 10.14], [5.47, 6.79, 10.73], [7.66, 4.77, 10.84], [5.47, 9.09, 11.25], [7.66, 1.47, 11.76], [8.5, 6.84, 11.78], [6.82, 6.84, 11.78], [5.47, 4.0, 12.08], [5.47, 5.73, 12.22], [8.5, 2.99, 12.33], [6.82, 2.99, 12.33], [4.63, 1.38, 12.95], [6.31, 1.38, 12.95], [7.66, 7.83, 13.06], [7.66, 0.37, 13.2], [4.63, 6.72, 13.5], [6.31, 6.72, 13.5], [5.47, 2.89, 13.52], [7.66, 4.47, 14.03], [5.47, 8.78, 14.42], [7.66, 6.78, 14.54], [5.47, 3.53, 15.14], [7.66, 1.53, 15.25], [5.47, 5.84, 15.64], [7.66, 7.42, 16.16], [8.5, 3.59, 16.17], [6.82, 3.59, 16.17], [5.47, 0.75, 16.48], [5.47, 2.48, 16.62], [8.5, 8.93, 16.72], [6.82, 8.93, 16.72], [4.63, 7.32, 17.35], [6.31, 7.32, 17.35], [7.66, 4.58, 17.45], [7.66, 6.31, 17.59], [4.63, 3.47, 17.9], [6.31, 3.47, 17.9], [5.47, 8.84, 17.91], [7.66, 1.22, 18.43], [5.47, 5.53, 18.82], [7.66, 3.53, 18.93], [5.47, 0.28, 19.53], [7.66, 7.47, 19.65], [5.47, 2.58, 20.04], [7.66, 4.17, 20.55], [8.5, 0.34, 20.57], [6.82, 0.34, 20.57], [5.47, 6.69, 20.87], [5.47, 8.43, 21.01], [8.5, 5.68, 21.12], [6.82, 5.68, 21.12], [4.63, 4.07, 21.74], [6.31, 4.07, 21.74], [7.66, 1.33, 21.85], [7.66, 3.06, 21.99], [4.63, 0.22, 22.29], [6.31, 0.22, 22.29], [5.47, 5.58, 22.31], [7.66, 7.15, 22.84], [5.47, 2.28, 23.21], [7.65, 0.27, 23.33], [5.49, 6.22, 23.92], [7.65, 4.2, 24.07], [5.46, 8.52, 24.48], [7.65, 0.93, 24.94], [8.51, 6.25, 24.95], [6.83, 6.22, 24.95], [5.46, 3.44, 25.26], [5.47, 5.16, 25.38], [8.48, 2.44, 25.5], [6.81, 2.45, 25.5], [4.59, 0.89, 26.21], [6.32, 0.87, 26.2], [7.64, 7.24, 26.2], [7.64, 8.96, 26.39], [4.66, 6.16, 26.66], [6.31, 6.09, 26.67], [5.48, 2.36, 26.7], [7.75, 3.77, 27.42], [5.54, 8.08, 27.5], [7.68, 6.31, 27.76], [7.81, 3.65, 39.6], [6.93, 0.89, 39.39], [8.68, 1.81, 37.48], [6.06, 2.73, 37.48], [7.81, 3.65, 35.39], [6.93, 0.89, 35.38], [8.69, 1.82, 33.23], [6.14, 2.72, 33.3], [7.79, 3.59, 30.86], [7.01, 0.82, 31.26], [7.59, 1.03, 28.21], [5.57, 2.83, 28.71], [0.8, 9.17, 39.6], [8.68, 6.41, 39.39], [1.67, 7.33, 37.48], [7.81, 8.25, 37.48], [0.8, 9.17, 35.39], [8.68, 6.41, 35.38], [1.68, 7.35, 33.27], [7.82, 8.28, 33.29], [0.82, 0.05, 31.06], [8.65, 6.4, 31.38], [0.51, 5.46, 28.87], [7.72, 7.83, 29.25], [4.31, 1.81, 39.6], [3.43, 8.25, 39.39], [5.18, 9.17, 37.48], [2.55, 0.89, 37.48], [4.31, 1.81, 35.39], [3.43, 8.25, 35.38], [5.18, 9.17, 33.33], [2.52, 0.84, 33.32], [4.28, 1.86, 31.38], [3.4, 8.28, 31.16], [5.25, 0.31, 29.4], [3.08, 1.0, 28.07], [6.06, 7.33, 39.6], [5.18, 4.57, 39.39], [6.93, 5.49, 37.48], [4.3, 6.41, 37.48], [6.06, 7.33, 35.39], [5.18, 4.57, 35.38], [6.94, 5.44, 33.3], [4.3, 6.41, 33.34], [5.97, 7.24, 31.26], [5.22, 4.5, 31.34], [6.14, 5.38, 28.87], [3.36, 6.44, 28.28], [2.56, 5.49, 39.6], [1.68, 2.73, 39.39], [3.42, 3.65, 37.48], [0.8, 4.57, 37.48], [2.56, 5.49, 35.39], [1.68, 2.73, 35.38], [3.44, 3.68, 33.37], [0.76, 4.54, 33.3], [2.48, 5.56, 31.26], [1.68, 2.76, 31.4], [3.35, 3.93, 29.44], [1.08, 2.69, 28.8]], "largest_force_eV_per_A": 0.078}, "notes_on_the_results": {"warnings": ["Alone, the slab of MgB₄ has states deep in its gap, as a face that isn't fully reconstructed does. Its bare levels, the dipole and the work may therefore be far from a real surface's, and so may the line-up where the crystals hardly bond.", "The Fermi level has reached r²SCAN's own valence band, whose carriers hold it back, so the barriers are less sure. The edges are read just behind the relaxed atoms.", "A negative barrier's size isn't reliable, since the edges were corrected after the charge had settled, and the k-mesh misses the band's extremum. It means that there is little or no barrier, and that the other is about the gap.", "The joined cell has rearranged, moving an atom of B in MgB₄ by 2.6 Å and an atom of Rh in ThRh₃ by 2.2 Å, and another search could end elsewhere.", "The crystals have begun to react or mix, and the values include that. These atoms have lost at least half of their shortest bonds to their own crystal, and are bonded to the other: 1 B of MgB₄ (from B to Rh) and 1 Rh of ThRh₃ (from Rh to B).", "Alone, the slab of ThRh₃ has rearranged, moving an atom of Rh by 1.8 Å, much as in the joined cell. Its bare levels are that slab's, and the work is measured against it."]}, "run_times": ["structure search with the learned potential PET-MAD and D3 (260 atoms): 1,100 s on 16 vCPUs (AMD EPYC).", "r²SCAN+rVV10 potentials and edges of a bulk crystal in our DFT code (20 atoms): 4 s on 16 vCPUs (AMD EPYC).", "HSE06 band edges of a bulk crystal in our DFT code (20 atoms): 6 s on 16 vCPUs (AMD EPYC).", "r²SCAN+rVV10 relaxation of a slab in our DFT code, 3 runs (60 to 260 atoms): 120 to 700 s each on 16 vCPUs (Intel Xeon).", "r²SCAN+rVV10 single point of a slab in our DFT code, 3 runs (60 to 260 atoms): 100 to 624 s each on 16 vCPUs (AMD EPYC, Intel Xeon)."]}